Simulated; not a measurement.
{"material": "Ibam SiS₂(110) on Pnma GeS(100)", "family": "junctions of semiconductors and insulators", "design": {"substrate": "GeS", "film": "SiS2", "fit": 1}, "method": "One abrupt interface between two stoichiometric slabs in vacuum, at 0 K, with the film strained to the substrate. Indices are on the axes of each space group's standard setting. Each crystal was relaxed beforehand in r²SCAN+rVV10 in VASP. The learned potential PET-MAD ranked its faces and endings, and with D3 chose the arrangement, and but for magnetic metals and some other magnets set the film's thinning and inner displacements and each slab's far face, which DFT holds as they are. r²SCAN+rVV10 in our DFT code (PAW, 480 eV, dipole correction) relaxed up to 6 Å on each side of the interface, and the same atoms of each slab alone, for up to three pairs of endings. The values are those of the pair with the highest work of separation less the cost of its two cuts, which is the potential's less what the bare slabs gain in DFT. Band edges are those of the unstrained bulk crystals in HSE06, plus any spin–orbit shift from r²SCAN in VASP, lined up by the atoms' potentials in each slab's middle, and followed to the interface along any field there.", "check_against_measurements": {"summary": "The valence offsets were compared with published measurements on 103 pairs, whatever face was measured, and the conduction offsets on 40, many of them derived from measured gaps. They were 0.91 and 0.93 eV off (root mean square). Half of the valence offsets were within 0.38 eV, but 19 missed by over 1 eV, and the worst by 3.9 eV. Sorted afterwards, those with a face that is said to be made neutral by a partly filled plane, or with a warning of a field, did no better than predicting no change, and those with a gap of over 6 eV were about 1.2 eV off. The work and the dipole are unchecked. About a fifth of the library was added after this comparison: most of its magnets, ordered alloys and semimetals, every crystal of over 24 atoms, and those with Pr, Nd or a noble gas.", "properties": {"valence offset": {"bar": "missed, with a mean error in a change of 0.92 eV, against a bar of 0.35 and 1.76 for predicting no change", "least_change_taken_as_resolved": "0.95 eV"}, "conduction offset": {"bar": "missed, with a mean error in a change of 0.70 eV, against a bar of 0.35 and 1.42 for predicting no change", "least_change_taken_as_resolved": "0.95 eV"}}}, "known_limit": "Our DFT code often warns that a k-mesh, which is shifted off Γ, lacks the crystal's symmetry. For 107 bulk crystals with that warning, the HSE06 gaps were within 0.1 eV of VASP's. Its effect on the slabs is untested.", "warnings": ["Nothing tests how far the two crystals would react in time, or whether this interface could be grown. Other faces, endings or oxygen contents can give very different values."], "substrate": {"formula": "GeS", "space_group": "Pnma", "lattice_lengths_A": [10.519, 3.602, 4.409], "face": "(100)", "cells_in_the_ending": 1, "outer_planes_before_relaxing": "GeS, GeS at 2.5 Å", "on_the_relaxed_bare_face": "each element's outermost atom lies at a depth of 0.0 Å for Ge and 0.3 Å for S", "hse06_gap_eV": 1.69, "r2scan_rvv10_gap_without_spin_orbit_coupling_eV": 1.3, "spin_orbit_coupling_included": true, "bare_ionisation_energy_eV": 5.16, "bare_electron_affinity_eV": 3.47}, "film": {"formula": "SiS2", "space_group": "Ibam", "lattice_lengths_A": [5.58, 9.494, 5.525], "face": "(110)", "cells_in_the_ending": 1, "outer_planes_before_relaxing": "S, S at 1.1 Å, Si₂ at 1.6 Å, S at 2.0 Å", "on_the_relaxed_bare_face": "each element's outermost atom lies at a depth of 0.0 Å for S and 1.6 Å for Si", "note": "The lattice lengths are the unstrained crystal's, and the bare levels the strained film's.", "hse06_gap_eV": 3.88, "r2scan_rvv10_gap_without_spin_orbit_coupling_eV": 3.13, "spin_orbit_coupling_included": false, "bare_ionisation_energy_eV": 6.94, "bare_electron_affinity_eV": 3.06}, "fit": "3 cells of SiS₂(110) on 6 of GeS(100), with [001] along [011], in 95.3 Å² and 192 atoms; the film is strained by +4.1% and +0.3% in the plane and −0.6% along its normal", "values": {"valence_offset_eV": -1.88, "conduction_offset_eV": 0.31, "work_of_separation_J_per_m2": 0.19, "shortest_distance_across_A": 3.29, "interface_dipole_eV": -0.1, "alignment": "straddling (type I), with the lower conduction edge in GeS and the higher valence edge in GeS"}, "standard_errors": {}, "definitions": {"valence_offset_eV": "The film's valence edge less the substrate's.", "conduction_offset_eV": "The film's conduction edge less the substrate's.", "work_of_separation_J_per_m2": "The energy to part the interface into two relaxed slabs, with the film still strained.", "shortest_distance_across_A": "The shortest distance between an atom of the substrate and one of the film.", "interface_dipole_eV": "How far joining raises the film's levels against the substrate's, from where a common vacuum level puts them."}, "search": ["the learned potential PET-MAD, with D3's dispersion, relaxed 32 placings, and has a work of separation of 0.20 J/m² for this one", "GeS ends, before relaxing and in one cell of its face, in GeS, GeS at 2.5 Å", "SiS₂ ends, before relaxing and in one cell of its face, in S, S at 1.1 Å, Si₂ at 1.6 Å, S at 2.0 Å"], "other_endings": [], "bonding": "shortest distance across 3.29 Å (S–Ge, the film's atom first); contacts within 1.17 times their covalent radii and 0.7 Å of both atoms' shortest: none", "structure": {"cell_A": [[3.602, 4.409, 0.0], [-14.408, 8.819, 0.0], [0.0, 0.0, 57.6]], "symbols": "Ge S S Ge Ge S S Ge Ge S S Ge Ge S S Ge Ge S S Ge Ge S S Ge Ge S S Ge Ge S S Ge Ge S S Ge Ge S S Ge Ge S S Ge Ge S S Ge Ge S S Ge Ge S S Ge Ge S S Ge Ge S S Ge Ge S S Ge Ge S S Ge Ge S S Ge Ge S S Ge Ge S S Ge Ge S S Ge Ge S S Ge Ge S S Ge Ge S S Ge Ge S S Ge Ge S S Ge Ge S S Ge Ge S S Ge Ge S S Ge S S Si Si S S S S Si Si S S S S Si Si S S S S Si Si S S S S Si Si S S S S Si Si S S S S Si Si S S S S Si Si S S S S Si Si S S S S Si Si S S S S Si Si S S S S Si Si S S", "substrate_atoms": 120, "positions_from_the_learned_potential_A": [[-8.11, 11.46, 6.65], [-13.51, 8.66, 6.96], [-8.1, 10.87, 8.99], [-9.9, 9.28, 9.29], [-11.71, 8.24, 12.01], [-9.91, 11.05, 12.31], [-8.1, 8.85, 14.38], [-9.91, 10.44, 14.67], [-11.71, 7.19, 17.27], [-13.51, 8.79, 17.57], [-8.1, 10.99, 19.64], [-9.91, 9.4, 19.93], [-11.71, 8.24, 22.53], [-9.91, 11.05, 22.83], [-8.1, 8.85, 24.9], [-9.91, 10.44, 25.19], [-8.12, 11.46, 27.92], [-13.52, 8.66, 28.23], [-8.13, 10.85, 30.25], [-9.91, 9.22, 30.53], [-4.5, 7.06, 6.65], [-6.3, 8.66, 6.96], [-4.5, 6.47, 8.99], [-6.3, 4.87, 9.29], [-4.5, 8.24, 12.01], [-6.3, 6.64, 12.31], [-4.5, 4.44, 14.38], [-6.3, 6.03, 14.67], [-4.5, 7.19, 17.27], [-6.3, 8.79, 17.57], [-4.5, 6.58, 19.64], [-6.3, 4.99, 19.93], [-4.5, 8.24, 22.53], [-6.3, 6.64, 22.83], [-4.5, 4.44, 24.9], [-6.3, 6.03, 25.19], [-4.49, 7.1, 27.91], [-6.31, 8.67, 28.2], [-4.47, 6.52, 30.24], [-6.26, 4.86, 30.53], [-8.11, 7.06, 6.65], [-9.9, 8.66, 6.96], [-8.1, 6.47, 8.99], [-6.3, 9.28, 9.29], [-8.1, 8.24, 12.01], [-9.91, 6.64, 12.31], [-4.5, 8.85, 14.38], [-6.3, 10.44, 14.67], [-8.1, 7.19, 17.27], [-9.91, 8.79, 17.57], [-8.1, 6.58, 19.64], [-6.3, 9.4, 19.93], [-8.1, 8.24, 22.53], [-9.91, 6.64, 22.83], [-4.5, 8.85, 24.9], [-6.3, 10.44, 25.19], [-8.11, 7.05, 27.93], [-9.91, 8.65, 28.17], [-8.11, 6.43, 30.28], [-6.33, 9.24, 30.55], [-0.9, 7.06, 6.65], [-6.3, 4.25, 6.96], [-0.9, 6.47, 8.99], [-2.7, 4.87, 9.29], [-4.5, 3.83, 12.01], [-2.7, 6.64, 12.31], [-0.9, 4.44, 14.38], [-2.7, 6.03, 14.67], [-4.5, 2.78, 17.27], [-6.3, 4.38, 17.57], [-0.9, 6.58, 19.64], [-2.7, 4.99, 19.93], [-4.5, 3.83, 22.53], [-2.7, 6.64, 22.83], [-0.9, 4.44, 24.9], [-2.7, 6.03, 25.19], [-0.87, 7.11, 27.91], [-6.28, 4.3, 28.18], [-0.87, 6.5, 30.26], [-2.68, 4.91, 30.56], [-11.71, 11.46, 6.65], [0.9, 4.25, 6.96], [-11.7, 10.87, 8.99], [-13.5, 9.28, 9.29], [2.7, 3.83, 12.01], [0.9, 2.24, 12.31], [-11.71, 8.85, 14.38], [0.9, 1.63, 14.67], [-11.71, 11.6, 17.27], [0.9, 4.38, 17.57], [-11.71, 10.99, 19.64], [-13.51, 9.4, 19.93], [2.7, 3.83, 22.53], [0.9, 2.24, 22.83], [-11.71, 8.85, 24.9], [0.9, 1.63, 25.19], [-11.71, 11.47, 27.91], [0.92, 4.28, 28.2], [-11.71, 10.85, 30.24], [-13.52, 9.28, 30.57], [-0.9, 2.65, 6.65], [-2.7, 4.25, 6.96], [-0.9, 2.06, 8.99], [0.9, 4.87, 9.29], [-0.9, 3.83, 12.01], [-2.7, 2.24, 12.31], [2.7, 4.44, 14.38], [0.9, 6.03, 14.67], [-0.9, 2.78, 17.27], [-2.7, 4.38, 17.57], [-0.9, 2.17, 19.64], [0.9, 4.99, 19.93], [-0.9, 3.83, 22.53], [-2.7, 2.24, 22.83], [2.7, 4.44, 24.9], [0.9, 6.03, 25.19], [-0.88, 2.7, 27.9], [-2.68, 4.3, 28.21], [-0.88, 2.09, 30.22], [0.93, 4.89, 30.56], [-13.4, 9.9, 50.95], [1.36, 4.47, 49.74], [1.66, 2.38, 49.38], [-0.13, 0.17, 49.38], [-10.62, 11.3, 49.05], [0.53, 1.47, 47.8], [0.51, 4.72, 46.1], [-11.19, 11.09, 44.98], [-10.9, 9.01, 44.54], [-9.09, 11.21, 44.54], [-0.4, 1.78, 44.11], [-12.1, 8.15, 42.99], [-11.74, 11.65, 41.32], [-0.63, 1.85, 40.2], [3.27, 4.18, 39.76], [1.47, 1.97, 39.76], [-12.65, 8.71, 39.32], [2.07, 3.32, 38.2], [-1.59, 2.07, 36.56], [-12.86, 9.01, 35.46], [-8.97, 11.35, 35.01], [-10.78, 9.14, 34.99], [1.08, 3.56, 34.52], [-10.26, 10.58, 33.48], [-1.4, 6.96, 50.95], [-4.64, 5.94, 49.74], [-4.34, 3.85, 49.38], [-2.53, 6.05, 49.38], [-2.22, 3.95, 49.05], [-1.87, 7.35, 47.8], [-5.49, 6.19, 46.1], [-2.78, 3.74, 44.98], [-2.49, 1.66, 44.54], [-0.69, 3.86, 44.54], [-2.8, 7.66, 44.11], [-0.09, 5.21, 42.99], [-3.33, 4.3, 41.32], [-3.03, 7.73, 40.2], [-2.74, 5.65, 39.76], [-4.53, 3.44, 39.76], [-0.64, 5.77, 39.32], [-3.94, 4.8, 38.2], [-3.74, 8.16, 36.55], [-1.31, 5.52, 35.41], [-1.01, 3.43, 35.0], [0.79, 5.63, 35.01], [-4.72, 5.28, 34.47], [-2.24, 2.58, 33.46], [-7.4, 8.43, 50.95], [-10.65, 7.41, 49.74], [-6.74, 9.73, 49.38], [-8.53, 7.52, 49.38], [-8.22, 5.42, 49.05], [-7.87, 8.82, 47.8], [-11.5, 7.66, 46.1], [-5.18, 9.62, 44.98], [-4.89, 7.54, 44.54], [-6.69, 5.33, 44.54], [-8.8, 9.13, 44.11], [-6.09, 6.68, 42.99], [-9.34, 5.77, 41.32], [-9.03, 9.2, 40.2], [-8.74, 7.12, 39.76], [-6.93, 9.32, 39.76], [-6.64, 7.24, 39.32], [-9.94, 6.27, 38.2], [-9.5, 9.93, 36.52], [-7.08, 7.22, 35.46], [-6.8, 5.14, 35.0], [-4.99, 7.34, 35.01], [-10.5, 7.08, 34.45], [-4.45, 8.73, 33.47]], "relaxed_positions_A": [[-8.11, 11.46, 6.65], [-13.51, 8.66, 6.96], [-8.1, 10.87, 8.99], [-9.9, 9.28, 9.29], [-11.71, 8.24, 12.01], [-9.91, 11.05, 12.31], [-8.1, 8.85, 14.38], [-9.91, 10.44, 14.67], [-11.71, 7.19, 17.27], [-13.51, 8.79, 17.57], [-8.1, 10.99, 19.64], [-9.91, 9.4, 19.93], [-11.71, 8.24, 22.53], [-9.91, 11.05, 22.83], [-8.1, 8.85, 24.9], [-9.91, 10.44, 25.19], [-8.12, 11.47, 27.9], [-13.51, 8.67, 28.2], [-8.13, 10.86, 30.25], [-9.92, 9.24, 30.48], [-4.5, 7.06, 6.65], [-6.3, 8.66, 6.96], [-4.5, 6.47, 8.99], [-6.3, 4.87, 9.29], [-4.5, 8.24, 12.01], [-6.3, 6.64, 12.31], [-4.5, 4.44, 14.38], [-6.3, 6.03, 14.67], [-4.5, 7.19, 17.27], [-6.3, 8.79, 17.57], [-4.5, 6.58, 19.64], [-6.3, 4.99, 19.93], [-4.5, 8.24, 22.53], [-6.3, 6.64, 22.83], [-4.5, 4.44, 24.9], [-6.3, 6.03, 25.19], [-4.48, 7.11, 27.89], [-6.31, 8.68, 28.18], [-4.48, 6.52, 30.25], [-6.26, 4.88, 30.5], [-8.11, 7.06, 6.65], [-9.9, 8.66, 6.96], [-8.1, 6.47, 8.99], [-6.3, 9.28, 9.29], [-8.1, 8.24, 12.01], [-9.91, 6.64, 12.31], [-4.5, 8.85, 14.38], [-6.3, 10.44, 14.67], [-8.1, 7.19, 17.27], [-9.91, 8.79, 17.57], [-8.1, 6.58, 19.64], [-6.3, 9.4, 19.93], [-8.1, 8.24, 22.53], [-9.91, 6.64, 22.83], [-4.5, 8.85, 24.9], [-6.3, 10.44, 25.19], [-8.1, 7.06, 27.91], [-9.91, 8.66, 28.14], [-8.11, 6.45, 30.27], [-6.32, 9.26, 30.52], [-0.9, 7.06, 6.65], [-6.3, 4.25, 6.96], [-0.9, 6.47, 8.99], [-2.7, 4.87, 9.29], [-4.5, 3.83, 12.01], [-2.7, 6.64, 12.31], [-0.9, 4.44, 14.38], [-2.7, 6.03, 14.67], [-4.5, 2.78, 17.27], [-6.3, 4.38, 17.57], [-0.9, 6.58, 19.64], [-2.7, 4.99, 19.93], [-4.5, 3.83, 22.53], [-2.7, 6.64, 22.83], [-0.9, 4.44, 24.9], [-2.7, 6.03, 25.19], [-0.87, 7.13, 27.89], [-6.28, 4.32, 28.16], [-0.87, 6.52, 30.25], [-2.67, 4.93, 30.53], [-11.71, 11.46, 6.65], [0.9, 4.25, 6.96], [-11.7, 10.87, 8.99], [-13.5, 9.28, 9.29], [2.7, 3.83, 12.01], [0.9, 2.24, 12.31], [-11.71, 8.85, 14.38], [0.9, 1.63, 14.67], [-11.71, 11.6, 17.27], [0.9, 4.38, 17.57], [-11.71, 10.99, 19.64], [-13.51, 9.4, 19.93], [2.7, 3.83, 22.53], [0.9, 2.24, 22.83], [-11.71, 8.85, 24.9], [0.9, 1.63, 25.19], [-11.71, 11.5, 27.88], [0.92, 4.3, 28.18], [-11.71, 10.87, 30.22], [-13.51, 9.29, 30.54], [-0.9, 2.65, 6.65], [-2.7, 4.25, 6.96], [-0.9, 2.06, 8.99], [0.9, 4.87, 9.29], [-0.9, 3.83, 12.01], [-2.7, 2.24, 12.31], [2.7, 4.44, 14.38], [0.9, 6.03, 14.67], [-0.9, 2.78, 17.27], [-2.7, 4.38, 17.57], [-0.9, 2.17, 19.64], [0.9, 4.99, 19.93], [-0.9, 3.83, 22.53], [-2.7, 2.24, 22.83], [2.7, 4.44, 24.9], [0.9, 6.03, 25.19], [-0.89, 2.71, 27.87], [-2.68, 4.32, 28.19], [-0.88, 2.08, 30.2], [0.92, 4.91, 30.52], [-13.41, 9.9, 50.93], [1.36, 4.47, 49.71], [1.66, 2.38, 49.35], [-0.13, 0.17, 49.35], [-10.63, 11.3, 49.02], [0.53, 1.46, 47.78], [0.51, 4.71, 46.07], [-11.19, 11.09, 44.95], [-10.9, 9.0, 44.52], [-9.1, 11.2, 44.52], [-0.4, 1.77, 44.08], [-12.1, 8.15, 42.96], [-11.74, 11.64, 41.29], [-0.63, 1.85, 40.17], [3.26, 4.18, 39.74], [1.47, 1.97, 39.73], [-12.65, 8.71, 39.3], [2.06, 3.32, 38.18], [-1.59, 2.1, 36.54], [-12.86, 9.01, 35.48], [-8.97, 11.35, 34.98], [-10.78, 9.15, 34.97], [1.08, 3.58, 34.52], [-10.27, 10.58, 33.46], [-1.4, 6.96, 50.93], [-4.65, 5.94, 49.71], [-4.34, 3.85, 49.35], [-2.53, 6.05, 49.35], [-2.22, 3.95, 49.02], [-1.88, 7.34, 47.78], [-5.5, 6.18, 46.07], [-2.79, 3.74, 44.95], [-2.5, 1.66, 44.52], [-0.69, 3.86, 44.52], [-2.8, 7.65, 44.08], [-0.09, 5.21, 42.96], [-3.34, 4.3, 41.29], [-3.03, 7.73, 40.17], [-2.74, 5.65, 39.74], [-4.54, 3.44, 39.73], [-0.64, 5.77, 39.3], [-3.94, 4.79, 38.18], [-3.75, 8.16, 36.53], [-1.31, 5.54, 35.4], [-1.01, 3.45, 34.97], [0.8, 5.65, 34.99], [-4.72, 5.27, 34.46], [-2.23, 2.6, 33.43], [-7.4, 8.43, 50.93], [-10.65, 7.41, 49.71], [-6.74, 9.72, 49.35], [-8.54, 7.52, 49.35], [-8.23, 5.42, 49.02], [-7.88, 8.81, 47.78], [-11.5, 7.65, 46.07], [-5.19, 9.62, 44.95], [-4.9, 7.53, 44.52], [-6.69, 5.33, 44.52], [-8.81, 9.12, 44.08], [-6.1, 6.68, 42.96], [-9.34, 5.76, 41.29], [-9.03, 9.2, 40.17], [-8.74, 7.12, 39.74], [-6.94, 9.32, 39.73], [-6.65, 7.24, 39.3], [-9.94, 6.26, 38.18], [-9.5, 9.93, 36.51], [-7.08, 7.21, 35.45], [-6.8, 5.14, 34.98], [-4.99, 7.33, 34.99], [-10.51, 7.09, 34.43], [-4.44, 8.72, 33.45]], "largest_force_eV_per_A": 0.03}, "run_times": ["structure search with the learned potential PET-MAD and D3 (192 atoms): 389 s on 16 vCPUs (Intel Xeon).", "r²SCAN+rVV10 potentials and edges of a bulk crystal in our DFT code, 2 runs (6 to 8 atoms): 4 to 6 s each on 16 vCPUs (AMD EPYC, Intel Xeon).", "HSE06 band edges of a bulk crystal in our DFT code, 2 runs (6 to 8 atoms): 6 to 7 s each on 16 vCPUs (AMD EPYC).", "r²SCAN+rVV10 relaxation of a slab in our DFT code, 3 runs (72 to 192 atoms): 83 to 671 s each on 16 vCPUs (Intel Xeon).", "r²SCAN+rVV10 single point of a slab in our DFT code, 3 runs (72 to 192 atoms): 30 to 207 s each on 16 vCPUs (Intel Xeon)."]}